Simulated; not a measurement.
{"material": "P6₃/mmc TaS₂(0001) on F-43m SiGe(110)", "family": "metals on semiconductors and insulators", "design": {"substrate": "SiGe", "film": "TaS2", "fit": 1}, "method": "One abrupt interface between two stoichiometric slabs in vacuum, at 0 K, with the film strained to the substrate. Indices are on the axes of each space group's standard setting. Each crystal was relaxed beforehand in r²SCAN+rVV10 in VASP. The learned potential PET-MAD ranked its faces and endings, and with D3 chose the arrangement, and but for magnetic metals and some other magnets set the film's thinning and inner displacements and each slab's far face, which DFT holds as they are. r²SCAN+rVV10 in our DFT code (PAW, 480 eV, dipole correction) relaxed up to 6 Å on each side of the interface, and the same atoms of each slab alone, for up to three pairs of endings. The values are those of the pair with the highest work of separation less the cost of its two cuts, which is the potential's less what the bare slabs gain in DFT. Band edges are those of the unstrained bulk crystals in HSE06, plus any spin–orbit shift from r²SCAN in VASP, lined up by the atoms' potentials in each slab's middle, and followed to the interface along any field there.", "check_against_measurements": {"summary": "The barriers were compared with published measurements on 249 pairs, whatever face was measured and with a pair's two barriers related by its measured gap, and were 0.45 eV off for electrons and 0.53 for holes (root mean square), with the largest misses on wide gaps. Their differences between two substrates under one metal beat predicting none, though for electrons only narrowly without the gaps of over 5 eV, but those between two metals on one substrate didn't: they were 0.44 eV off against 0.38, though 70% of those measured at 0.2 eV or more had the right sign. The works were compared with those of 62 pairs, mostly from liquid drops on ceramics or glass and then raised by 28% (the median by which the solid metals' calculated surface energies exceed their liquids' measured surface tensions), and were 0.76 J/m² too high on average, most of all on nitrides, SiC and diamond, and their differences were worse than predicting none (1.04 against 0.54 J/m²). The dipole is unchecked. Where two metals' barriers were calculated to differ by 0.65 eV or more, the measured difference was typically a third of that, so a ranking of metals is the calculation's, and may not hold in real contacts. The 25 electron barriers that were calculated at 0.6 eV or less, with 1.5 eV or more for holes, were 0.5 eV too low on average. About a fifth of the library was added after this comparison: most of its magnets, ordered alloys and semimetals, every crystal of over 24 atoms, and those with Pr, Nd or a noble gas. Eleven electron barriers with those metals, seven of them Cr's, were then 0.77 eV off, or 0.43 without Cr on BN, which was 2.2 eV too low. Three more were stopped unfinished.", "properties": {"electron barrier": {"bar": "missed, with an error in a change of substrate of 0.63 eV, against a bar of 0.40 and 1.31 for predicting no change", "least_change_taken_as_resolved": "0.65 eV"}, "hole barrier": {"bar": "missed, with an error in a change of substrate of 0.80 eV, against a bar of 0.40 and 1.71 for predicting no change", "least_change_taken_as_resolved": "0.8 eV"}}, "failed": {"a barrier's change between two metals on one substrate": "an error of 0.44 eV, against a bar of 0.40 and 0.38 for predicting no change", "work of separation": "an error in a change of 1.04 J/m², against a bar of 0.45 and 0.54 for predicting no change"}}, "known_limit": "Against measurements of liquid metals on crystals with a gap, this method's works of separation did worse than predicting no change. They are those of ideal, clean faces, and can be many times the measured ones, above all on diamond, SiC and nitrides. Our DFT code often warns that a k-mesh, which is shifted off Γ, lacks the crystal's symmetry. For 107 bulk crystals with that warning, the HSE06 gaps were within 0.1 eV of VASP's. Its effect on the slabs is untested.", "warnings": ["Nothing tests how far the two crystals would react in time, or whether this interface could be grown. Other faces, endings or oxygen contents can give very different values."], "caution": "Some of these results are doubtful; see the notes after them.", "substrate": {"formula": "SiGe", "space_group": "F-43m", "lattice_lengths_A": [5.53, 5.53, 5.53], "face": "(110)", "cells_in_the_ending": 1, "outer_planes_before_relaxing": "SiGe, SiGe at 2.0 Å", "on_the_relaxed_bare_face": "each element's outermost atom lies at a depth of 0.0 Å for Ge and 0.8 Å for Si", "hse06_gap_eV": 1.01, "r2scan_rvv10_gap_without_spin_orbit_coupling_eV": 0.72, "spin_orbit_coupling_included": true, "bare_ionisation_energy_eV": 5.17, "bare_electron_affinity_eV": 4.16}, "film": {"formula": "TaS2", "space_group": "P6_3/mmc", "lattice_lengths_A": [3.322, 3.322, 12.152], "face": "(0001)", "cells_in_the_ending": 1, "outer_planes_before_relaxing": "S, Ta at 1.6 Å", "on_the_relaxed_bare_face": "each element's outermost atom lies at a depth of 0.0 Å for S and 1.6 Å for Ta", "note": "The lattice lengths are the unstrained crystal's, and the bare levels the strained film's.", "bare_work_function_eV": 6.06}, "fit": "12 cells of TaS₂(0001) on 5 of SiGe(110), with [1-210] along [1-11], in 108.1 Å² and 202 atoms; the film is strained by −1.9% and −3.9% in the plane and +2.4% along its normal", "values": {"electron_barrier_eV": 0.15, "hole_barrier_eV": 0.86, "work_of_separation_J_per_m2": 0.82, "shortest_distance_across_A": 2.19, "interface_dipole_eV": 1.75}, "standard_errors": {"electron_barrier_eV": 0.2, "hole_barrier_eV": 0.2, "interface_dipole_eV": 0.2}, "definitions": {"electron_barrier_eV": "The substrate's conduction edge less the Fermi level.", "hole_barrier_eV": "The Fermi level less the substrate's valence edge.", "work_of_separation_J_per_m2": "The energy to part the interface into two relaxed slabs, with the film still strained.", "shortest_distance_across_A": "The shortest distance between an atom of the substrate and one of the film.", "interface_dipole_eV": "How far joining raises the film's levels against the substrate's, from where a common vacuum level puts them.", "standard_errors": "Rough allowances for tied endings, a field in a slab, charge in r²SCAN's bands or a semimetal's gap on the k-mesh. They aren't statistical, and leave out the method's own error."}, "search": ["the learned potential PET-MAD, with D3's dispersion, relaxed 32 placings, and has a work of separation of 0.96 J/m² for this one", "SiGe ends, before relaxing and in one cell of its face, in SiGe, SiGe at 2.0 Å", "TaS₂ ends, before relaxing and in one cell of its face, in S, Ta at 1.6 Å", "the far face of SiGe, away from the interface, is capped with hydrogen, which the count of atoms includes"], "other_endings": [], "bonding": "shortest distance across 2.19 Å (S–Si, the film's atom first); contacts within 1.17 times their covalent radii and 0.7 Å of both atoms' shortest: S–Si 4.6 per nm² at 2.19–2.32 Å, S–Ge 4.6 per nm² at 2.29–2.47 Å", "structure": {"cell_A": [[-7.821, 5.53, 0.0], [-3.911, -11.061, 0.0], [0.0, 0.0, 48.0]], "symbols": "Ge Si Ge Si Ge Si Ge Si Ge Si Ge Si Ge Si Ge Si Ge Si Ge Si Ge Si Ge Si H H Ge Si Ge Si Ge Si Ge Si Ge Si Ge Si Ge Si Ge Si Ge Si Ge Si Ge Si Ge Si H H Ge Si Ge Si Ge Si Ge Si Ge Si Ge Si Ge Si Ge Si Ge Si Ge Si Ge Si Ge Si H H Ge Si Ge Si Ge Si Ge Si Ge Si Ge Si Ge Si Ge Si Ge Si Ge Si Ge Si Ge Si H H Ge Si Ge Si Ge Si Ge Si Ge Si Ge Si Ge Si Ge Si Ge Si Ge Si Ge Si Ge Si H H S Ta S S Ta S S Ta S S Ta S S Ta S S Ta S S Ta S S Ta S S Ta S S Ta S S Ta S S Ta S S Ta S S Ta S S Ta S S Ta S S Ta S S Ta S S Ta S S Ta S S Ta S S Ta S S Ta S S Ta S", "substrate_atoms": 130, "positions_from_the_learned_potential_A": [[-5.86, -2.78, 8.2], [-3.9, -4.13, 8.19], [-7.81, -5.53, 10.12], [-5.86, -1.38, 10.12], [-5.86, -2.76, 12.08], [-7.82, -4.15, 12.08], [-7.82, -5.53, 14.03], [-5.87, -1.38, 14.03], [-5.87, -2.77, 15.99], [-7.82, -4.15, 15.99], [-7.82, -0.0, 17.94], [-5.87, -1.38, 17.94], [-5.87, -2.77, 19.9], [-7.82, -4.15, 19.9], [-7.82, -5.53, 21.85], [-5.87, -1.38, 21.85], [-5.87, -2.77, 23.81], [-7.82, -4.15, 23.81], [-7.83, -5.48, 25.83], [-5.91, -1.4, 25.79], [-5.87, -2.81, 27.75], [-7.82, -4.22, 27.91], [-7.89, -6.08, 29.55], [-5.63, -1.37, 29.64], [-5.86, -1.89, 6.95], [-3.9, -5.01, 6.98], [-5.86, 2.75, 8.2], [-3.9, 1.4, 8.19], [-7.81, 0.0, 10.12], [-9.77, -6.91, 10.12], [-5.86, 2.77, 12.08], [-7.82, 1.38, 12.08], [-7.82, -0.0, 14.03], [-5.87, 4.15, 14.03], [-5.87, 2.77, 15.99], [-7.82, 1.38, 15.99], [-7.82, 5.53, 17.94], [-5.87, 4.15, 17.94], [-5.87, 2.77, 19.9], [-7.82, 1.38, 19.9], [-7.82, -0.0, 21.85], [-5.87, 4.15, 21.85], [-5.87, 2.77, 23.81], [-7.82, 1.38, 23.81], [-7.86, 0.01, 25.77], [-9.78, -6.88, 25.72], [-6.0, 2.69, 27.57], [-7.91, 1.34, 27.77], [-7.73, -0.22, 29.61], [-6.09, 3.88, 29.59], [-5.86, 3.64, 6.95], [-3.9, 0.52, 6.98], [-1.95, -2.78, 8.2], [-7.81, 1.4, 8.19], [-3.9, -5.53, 10.12], [-1.95, -1.38, 10.12], [-1.95, -2.76, 12.08], [-3.91, -4.15, 12.08], [-3.91, -5.53, 14.03], [-1.96, -1.38, 14.03], [-1.96, -2.77, 15.99], [-3.91, -4.15, 15.99], [-3.91, -0.0, 17.94], [-1.96, -1.38, 17.94], [-1.96, -2.77, 19.9], [-3.91, -4.15, 19.9], [-3.91, -5.53, 21.85], [-1.96, -1.38, 21.85], [-1.96, -2.77, 23.81], [-3.91, -4.15, 23.81], [-3.87, -5.52, 25.77], [-1.96, -1.44, 25.83], [-1.97, -2.69, 27.93], [-3.91, -4.08, 27.7], [-4.13, -5.54, 29.54], [-1.93, -0.89, 29.64], [-1.95, -1.89, 6.95], [-7.81, 0.52, 6.98], [-5.86, -8.31, 8.2], [-3.9, -9.66, 8.19], [-3.9, 0.0, 10.12], [-5.86, -6.91, 10.12], [-5.86, -8.29, 12.08], [-3.91, 1.38, 12.08], [-3.91, -0.0, 14.03], [-5.87, -6.91, 14.03], [-5.87, -8.3, 15.99], [-3.91, 1.38, 15.99], [-7.82, -5.53, 17.94], [-5.87, -6.91, 17.94], [-5.87, -8.3, 19.9], [-3.91, 1.38, 19.9], [-3.91, -0.0, 21.85], [-5.87, -6.91, 21.85], [-5.87, -8.3, 23.81], [-3.91, 1.38, 23.81], [-3.93, -0.07, 25.72], [-5.85, -6.85, 25.73], [-5.81, -8.39, 27.54], [-3.96, 1.51, 27.49], [-3.97, 0.3, 29.47], [-5.8, -7.22, 29.57], [-5.86, -7.42, 6.95], [-3.9, -10.54, 6.98], [-9.77, -2.78, 8.2], [-7.81, -4.13, 8.19], [-11.72, -5.53, 10.12], [-9.77, -1.38, 10.12], [-9.77, -2.76, 12.08], [-3.91, -9.68, 12.08], [0.0, 0.0, 14.03], [-9.78, -1.38, 14.03], [-9.78, -2.77, 15.99], [-3.91, -9.68, 15.99], [-3.91, -5.53, 17.94], [-9.78, -1.38, 17.94], [-9.78, -2.77, 19.9], [-3.91, -9.68, 19.9], [0.0, 0.0, 21.85], [-9.78, -1.38, 21.85], [-9.78, -2.77, 23.81], [-3.91, -9.68, 23.81], [-7.83, 5.49, 25.7], [-9.75, -1.41, 25.79], [-9.71, -2.74, 27.81], [-3.8, -9.62, 27.55], [-11.53, -5.41, 29.47], [-9.9, -1.21, 29.67], [-9.77, -1.89, 6.95], [-7.81, -5.01, 6.98], [-7.79, 4.97, 41.05], [-4.64, -9.92, 39.46], [-7.8, 4.97, 37.88], [-10.68, -4.59, 34.89], [-4.68, -9.95, 33.28], [-10.68, -4.58, 31.68], [-8.12, 1.75, 41.05], [-1.05, -2.09, 39.46], [-8.12, 1.75, 37.88], [-7.0, 3.27, 34.9], [-1.05, -2.16, 33.35], [-6.96, 3.26, 31.64], [-8.45, -1.48, 41.05], [-9.2, 0.22, 39.46], [-8.45, -1.48, 37.88], [-7.34, 0.09, 34.92], [-9.25, 0.22, 33.41], [-7.42, 0.09, 31.87], [-8.77, -4.7, 41.05], [-9.53, -3.01, 39.46], [-8.77, -4.71, 37.88], [-7.7, -3.19, 34.97], [-9.53, -3.09, 33.37], [-7.69, -3.17, 31.76], [-5.19, 3.13, 41.05], [-9.85, -6.24, 39.46], [-5.19, 3.13, 37.88], [-8.01, -6.42, 34.87], [-9.9, -6.25, 33.31], [-7.99, -6.28, 31.85], [-5.51, -0.1, 41.05], [-6.27, 1.6, 39.46], [-5.51, -0.1, 37.88], [-4.4, 1.45, 34.87], [-6.23, 1.61, 33.29], [-4.39, 1.39, 31.64], [-5.84, -3.32, 41.05], [-6.59, -1.63, 39.46], [-5.84, -3.32, 37.88], [-4.76, -1.8, 34.92], [-6.64, -1.66, 33.39], [-4.86, -1.82, 31.73], [-6.16, -6.55, 41.05], [-6.92, -4.85, 39.46], [-6.17, -6.55, 37.88], [-5.04, -5.03, 34.92], [-6.89, -4.81, 33.38], [-5.0, -4.99, 31.74], [-2.58, 1.29, 41.05], [-7.25, -8.08, 39.46], [-2.58, 1.29, 37.88], [-5.43, -8.26, 34.84], [-7.25, -8.11, 33.25], [-5.43, -8.18, 31.59], [-2.91, -1.94, 41.05], [-3.66, -0.24, 39.46], [-2.91, -1.94, 37.88], [-1.83, -0.42, 34.87], [-3.72, -0.27, 33.32], [-1.87, -0.53, 31.82], [-3.23, -5.17, 41.05], [-3.99, -3.47, 39.46], [-3.23, -5.17, 37.88], [-2.16, -3.61, 34.96], [-3.97, -3.49, 33.34], [-2.14, -3.66, 31.75], [-3.56, -8.39, 41.05], [-4.31, -6.7, 39.46], [-3.56, -8.39, 37.88], [-2.5, -6.9, 34.92], [-4.33, -6.73, 33.31], [-10.23, -1.4, 31.84]], "relaxed_positions_A": [[-5.86, -2.78, 8.2], [-3.9, -4.13, 8.19], [-7.81, -5.53, 10.12], [-5.86, -1.38, 10.12], [-5.86, -2.76, 12.08], [-7.82, -4.15, 12.08], [-7.82, -5.53, 14.03], [-5.87, -1.38, 14.03], [-5.87, -2.77, 15.99], [-7.82, -4.15, 15.99], [-7.82, 0.0, 17.94], [-5.87, -1.38, 17.94], [-5.87, -2.77, 19.9], [-7.82, -4.15, 19.9], [-7.82, -5.53, 21.85], [-5.87, -1.38, 21.85], [-5.87, -2.77, 23.81], [-7.82, -4.15, 23.81], [-7.81, -5.49, 25.84], [-5.9, -1.39, 25.79], [-5.84, -2.8, 27.75], [-7.8, -4.21, 27.93], [-7.89, -6.09, 29.53], [-5.62, -1.38, 29.65], [-5.86, -1.89, 6.95], [-3.9, -5.01, 6.98], [-5.86, 2.75, 8.2], [-3.9, 1.4, 8.19], [-7.81, 0.0, 10.12], [-9.77, -6.91, 10.12], [-5.86, 2.77, 12.08], [-7.82, 1.38, 12.08], [-7.82, 0.0, 14.03], [-5.87, 4.15, 14.03], [-5.87, 2.77, 15.99], [-7.82, 1.38, 15.99], [-7.82, 5.53, 17.94], [-5.87, 4.15, 17.94], [-5.87, 2.77, 19.9], [-7.82, 1.38, 19.9], [-7.82, 0.0, 21.85], [-5.87, 4.15, 21.85], [-5.87, 2.77, 23.81], [-7.82, 1.38, 23.81], [-7.85, 0.0, 25.76], [-9.77, -6.87, 25.72], [-5.97, 2.7, 27.55], [-7.87, 1.35, 27.75], [-7.72, -0.2, 29.6], [-6.08, 3.84, 29.6], [-5.86, 3.64, 6.95], [-3.9, 0.52, 6.98], [-1.95, -2.78, 8.2], [-7.81, 1.4, 8.19], [-3.9, -5.53, 10.12], [-1.95, -1.38, 10.12], [-1.95, -2.76, 12.08], [-3.91, -4.15, 12.08], [-3.91, -5.53, 14.03], [-1.96, -1.38, 14.03], [-1.96, -2.77, 15.99], [-3.91, -4.15, 15.99], [-3.91, 0.0, 17.94], [-1.96, -1.38, 17.94], [-1.96, -2.77, 19.9], [-3.91, -4.15, 19.9], [-3.91, -5.53, 21.85], [-1.96, -1.38, 21.85], [-1.96, -2.77, 23.81], [-3.91, -4.15, 23.81], [-3.86, -5.52, 25.77], [-1.94, -1.43, 25.83], [-1.94, -2.69, 27.94], [-3.89, -4.09, 27.69], [-4.11, -5.51, 29.54], [-1.93, -0.87, 29.66], [-1.95, -1.89, 6.95], [-7.81, 0.52, 6.98], [-5.86, -8.31, 8.2], [-3.9, -9.66, 8.19], [-3.9, 0.0, 10.12], [-5.86, -6.91, 10.12], [-5.86, -8.29, 12.08], [-3.91, 1.38, 12.08], [-3.91, 0.0, 14.03], [-5.87, -6.91, 14.03], [-5.87, -8.3, 15.99], [-3.91, 1.38, 15.99], [-7.82, -5.53, 17.94], [-5.87, -6.91, 17.94], [-5.87, -8.3, 19.9], [-3.91, 1.38, 19.9], [-3.91, 0.0, 21.85], [-5.87, -6.91, 21.85], [-5.87, -8.3, 23.81], [-3.91, 1.38, 23.81], [-3.91, -0.07, 25.72], [-5.84, -6.86, 25.75], [-5.8, -8.39, 27.56], [-3.94, 1.49, 27.49], [-3.98, 0.31, 29.48], [-5.78, -7.2, 29.57], [-5.86, -7.42, 6.95], [-3.9, -10.54, 6.98], [-9.77, -2.78, 8.2], [-7.81, -4.13, 8.19], [-11.72, -5.53, 10.12], [-9.77, -1.38, 10.12], [-9.77, -2.76, 12.08], [-3.91, -9.68, 12.08], [0.0, 0.0, 14.03], [-9.78, -1.38, 14.03], [-9.78, -2.77, 15.99], [-3.91, -9.68, 15.99], [-3.91, -5.53, 17.94], [-9.78, -1.38, 17.94], [-9.78, -2.77, 19.9], [-3.91, -9.68, 19.9], [0.0, 0.0, 21.85], [-9.78, -1.38, 21.85], [-9.78, -2.77, 23.81], [-3.91, -9.68, 23.81], [-7.82, 5.5, 25.7], [-9.75, -1.4, 25.79], [-9.71, -2.74, 27.81], [-3.79, -9.64, 27.56], [-11.5, -5.44, 29.47], [-9.89, -1.18, 29.66], [-9.77, -1.89, 6.95], [-7.81, -5.01, 6.98], [-7.81, 4.99, 41.04], [-4.65, -9.9, 39.45], [-7.81, 4.99, 37.87], [-10.71, -4.59, 34.9], [-4.68, -9.93, 33.26], [-10.7, -4.59, 31.65], [-8.13, 1.77, 41.04], [-1.07, -2.07, 39.45], [-8.14, 1.76, 37.87], [-7.03, 3.27, 34.91], [-1.07, -2.16, 33.36], [-7.0, 3.24, 31.64], [-8.46, -1.46, 41.04], [-9.22, 0.23, 39.45], [-8.46, -1.46, 37.87], [-7.39, 0.08, 34.93], [-9.28, 0.24, 33.4], [-7.45, 0.08, 31.86], [-8.79, -4.69, 41.04], [-9.54, -2.99, 39.45], [-8.79, -4.69, 37.87], [-7.74, -3.18, 34.97], [-9.57, -3.1, 33.35], [-7.72, -3.17, 31.75], [-5.2, 3.15, 41.04], [-9.87, -6.22, 39.45], [-5.2, 3.15, 37.87], [-8.04, -6.41, 34.87], [-9.94, -6.25, 33.3], [-8.02, -6.27, 31.83], [-5.53, -0.08, 41.04], [-6.28, 1.62, 39.45], [-5.53, -0.08, 37.87], [-4.43, 1.46, 34.89], [-6.26, 1.6, 33.31], [-4.44, 1.41, 31.61], [-5.85, -3.3, 41.04], [-6.61, -1.61, 39.45], [-5.85, -3.31, 37.87], [-4.78, -1.79, 34.92], [-6.66, -1.66, 33.38], [-4.85, -1.83, 31.72], [-6.18, -6.53, 41.04], [-6.93, -4.83, 39.45], [-6.18, -6.53, 37.87], [-5.08, -5.04, 34.94], [-6.92, -4.82, 33.38], [-5.04, -4.97, 31.72], [-2.59, 1.3, 41.04], [-7.26, -8.06, 39.45], [-2.6, 1.3, 37.87], [-5.46, -8.26, 34.84], [-7.28, -8.11, 33.24], [-5.45, -8.18, 31.57], [-2.92, -1.92, 41.04], [-3.68, -0.23, 39.45], [-2.92, -1.92, 37.87], [-1.86, -0.41, 34.87], [-3.76, -0.25, 33.32], [-1.9, -0.52, 31.82], [-3.25, -5.15, 41.04], [-4.0, -3.45, 39.45], [-3.25, -5.15, 37.87], [-2.18, -3.61, 34.98], [-4.01, -3.5, 33.34], [-2.18, -3.65, 31.73], [-3.57, -8.37, 41.04], [-4.33, -6.68, 39.45], [-3.57, -8.38, 37.87], [-2.52, -6.9, 34.91], [-4.36, -6.71, 33.3], [-10.26, -1.4, 31.81]], "largest_force_eV_per_A": 0.043}, "notes_on_the_results": {"warnings": ["Alone, the slab of SiGe has states deep in its gap, as a face that isn't fully reconstructed does. Its bare levels, the dipole and the work may therefore be far from a real surface's, and so may the line-up where the crystals hardly bond.", "The Fermi level has reached r²SCAN's own conduction band, whose carriers hold it back, so the barriers are less sure. The edges are read just behind the relaxed atoms."]}, "run_times": ["structure search with the learned potential PET-MAD and D3 (202 atoms): 376 s on 16 vCPUs (AMD EPYC).", "r²SCAN+rVV10 potentials and edges of a bulk crystal in our DFT code (2 atoms): 3 s on 16 vCPUs (AMD EPYC).", "HSE06 band edges of a bulk crystal in our DFT code (2 atoms): 4 s on 16 vCPUs (AMD EPYC).", "r²SCAN+rVV10 relaxation of a slab in our DFT code, 3 runs (72 to 202 atoms): 26 to 397 s each on 16 vCPUs (AMD EPYC).", "r²SCAN+rVV10 single point of a slab in our DFT code (202 atoms): 272 s on 60 vCPUs (Intel Xeon).", "r²SCAN+rVV10 single point of a slab in our DFT code, 2 runs (72 to 130 atoms): 44 to 165 s each on 16 vCPUs (AMD EPYC)."]}